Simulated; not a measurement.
{"material": "Pmc2₁ AlGaN₂(100) [wurtzite (11-20)] on Cmcm Ta₃N₅(110)", "family": "junctions of semiconductors and insulators", "design": {"substrate": "Ta3N5", "film": "AlGaN2", "fit": 1}, "method": "One abrupt interface between two stoichiometric slabs in vacuum, at 0 K, with the film strained to the substrate. Indices are on the axes of each space group's standard setting. Each crystal was relaxed beforehand in r²SCAN+rVV10 in VASP. The learned potential PET-MAD ranked its faces and endings, and with D3 chose the arrangement, and but for magnetic metals and some other magnets set the film's thinning and inner displacements and each slab's far face, which DFT holds as they are. r²SCAN+rVV10 in our DFT code (PAW, 480 eV, dipole correction) relaxed up to 6 Å on each side of the interface, and the same atoms of each slab alone, for up to three pairs of endings. The values are those of the pair with the highest work of separation less the cost of its two cuts, which is the potential's less what the bare slabs gain in DFT. Band edges are those of the unstrained bulk crystals in HSE06, plus any spin–orbit shift from r²SCAN in VASP, lined up by the atoms' potentials in each slab's middle, and followed to the interface along any field there.", "check_against_measurements": {"summary": "The valence offsets were compared with published measurements on 103 pairs, whatever face was measured, and the conduction offsets on 40, many of them derived from measured gaps. They were 0.91 and 0.93 eV off (root mean square). Half of the valence offsets were within 0.38 eV, but 19 missed by over 1 eV, and the worst by 3.9 eV. Sorted afterwards, those with a face that is said to be made neutral by a partly filled plane, or with a warning of a field, did no better than predicting no change, and those with a gap of over 6 eV were about 1.2 eV off. The work and the dipole are unchecked. About a fifth of the library was added after this comparison: most of its magnets, ordered alloys and semimetals, every crystal of over 24 atoms, and those with Pr, Nd or a noble gas.", "properties": {"valence offset": {"bar": "missed, with a mean error in a change of 0.92 eV, against a bar of 0.35 and 1.76 for predicting no change", "least_change_taken_as_resolved": "0.95 eV"}, "conduction offset": {"bar": "missed, with a mean error in a change of 0.70 eV, against a bar of 0.35 and 1.42 for predicting no change", "least_change_taken_as_resolved": "0.95 eV"}}}, "known_limit": "Our DFT code often warns that a k-mesh, which is shifted off Γ, lacks the crystal's symmetry. For 107 bulk crystals with that warning, the HSE06 gaps were within 0.1 eV of VASP's. Its effect on the slabs is untested.", "warnings": ["Under this face, AlGaN₂'s ordered cell has planes with unlike shares of Ga and Al, where a random alloy's are alike. So its bare levels and the values belong to this ordering and ending, and needn't be the alloy's.", "AlGaN₂ is a small ordered cell, which stands for a crystal whose mixed atoms are usually disordered. Its gap and band edges may differ from a random one's by a few tenths of an eV.", "Nothing tests how far the two crystals would react in time, or whether this interface could be grown. Other faces, endings or oxygen contents can give very different values."], "substrate": {"formula": "Ta3N5", "space_group": "Cmcm", "lattice_lengths_A": [3.874, 10.24, 10.272], "face": "(110)", "cells_in_the_ending": 1, "outer_planes_before_relaxing": "N₃, Ta₃ at 0.6 Å, N₂ at 0.9 Å, N₂ at 1.3 Å", "on_the_relaxed_bare_face": "each element's outermost atom lies at a depth of 0.0 Å for N and 0.5 Å for Ta", "hse06_gap_eV": 2.24, "r2scan_rvv10_gap_without_spin_orbit_coupling_eV": 1.58, "spin_orbit_coupling_included": true, "bare_ionisation_energy_eV": 6.24, "bare_electron_affinity_eV": 4.01}, "film": {"formula": "AlGaN2", "space_group": "Pmc2_1", "lattice_lengths_A": [3.141, 5.435, 5.088], "face": "(100)", "cells_in_the_ending": 1, "outer_planes_before_relaxing": "Al₂N₂, Ga₂N₂ at 1.6 Å", "on_the_relaxed_bare_face": "each element's outermost atom lies at a depth of 0.0 Å for N, 0.2 Å for Al and 1.5 Å for Ga", "note": "The lattice lengths are the unstrained crystal's, and the bare levels the strained film's.", "hse06_gap_eV": 4.39, "r2scan_rvv10_gap_without_spin_orbit_coupling_eV": 3.55, "spin_orbit_coupling_included": true, "bare_ionisation_energy_eV": 6.72, "bare_electron_affinity_eV": 2.33}, "fit": "2 cells of AlGaN₂(100) on 1 of Ta₃N₅(110), with [010] along [1-10], in 56.2 Å² and 208 atoms; the film is strained by +0.9% and +0.7% in the plane and −0.4% along its normal", "values": {"valence_offset_eV": -0.21, "conduction_offset_eV": 1.95, "work_of_separation_J_per_m2": 1.98, "shortest_distance_across_A": 1.86, "interface_dipole_eV": 0.27, "alignment": "straddling (type I), with the lower conduction edge in Ta₃N₅ and the higher valence edge in Ta₃N₅"}, "standard_errors": {}, "definitions": {"valence_offset_eV": "The film's valence edge less the substrate's.", "conduction_offset_eV": "The film's conduction edge less the substrate's.", "work_of_separation_J_per_m2": "The energy to part the interface into two relaxed slabs, with the film still strained.", "shortest_distance_across_A": "The shortest distance between an atom of the substrate and one of the film.", "interface_dipole_eV": "How far joining raises the film's levels against the substrate's, from where a common vacuum level puts them."}, "search": ["the learned potential PET-MAD, with D3's dispersion, relaxed 32 placings of 2 pairs of endings, and has a work of separation of 2.03 J/m² for this one", "Ta₃N₅ ends, before relaxing and in one cell of its face, in N₃, Ta₃ at 0.6 Å, N₂ at 0.9 Å, N₂ at 1.3 Å", "AlGaN₂ ends, before relaxing and in one cell of its face, in Al₂N₂, Ga₂N₂ at 1.6 Å", "AlGaN₂'s indices are on its ordered cell's axes, and its (100) is the (11-20) face of its parent wurtzite"], "other_endings": ["in the same DFT with AlGaN₂ ending in Ga₂N₂, Al₂N₂ at 1.6 Å, which ranks 0.32 J/m² behind: valence offset −0.44 eV, conduction offset +1.72 eV, dipole +0.34 eV and work of separation 1.65 J/m², with a bare ionisation energy of 7.02 eV for AlGaN₂ and Ga–N nearest across (its joined cell's furthest atom, of N, moved 0.76 Å)"], "bonding": "shortest distance across 1.86 Å (Al–N, the film's atom first); contacts within 1.17 times their covalent radii and 0.7 Å of both atoms' shortest: Al–N 7.1 per nm² at 1.86–2.02 Å, N–Ta 5.3 per nm² at 2.18–2.27 Å", "structure": {"cell_A": [[5.474, 0.0, 0.0], [0.0, 10.272, 0.0], [0.0, 0.0, 56.0]], "symbols": "N N N Ta Ta Ta N N N N Ta Ta Ta N N N N N N Ta Ta Ta N N N N Ta Ta Ta N N N N N N Ta Ta Ta N N N N Ta Ta Ta N N N N N N Ta Ta Ta N N N N Ta Ta Ta N N N N N N Ta Ta Ta N N N N Ta Ta Ta N N N N N N Ta Ta Ta N N N N Ta Ta Ta N N N N N N Ta Ta Ta N N N N Ta Ta Ta N N N Ga Ga N N Al Al N N Ga Ga N N Al Al N N Ga Ga N N Al Al N N Ga Ga N N Al Al N N Ga Ga N N Al Al N N Ga Ga N N Al Al N N Ga Ga N N Al Al N N Ga Ga N N Al Al N N Ga Ga N N Al Al N N Ga Ga N N Al Al N N Ga Ga N N Al Al N N Ga Ga N N Al Al N N", "substrate_atoms": 112, "positions_from_the_learned_potential_A": [[0.02, 9.51, 6.77], [0.02, 5.9, 6.77], [0.72, 2.57, 7.07], [0.86, 7.7, 7.31], [1.36, 4.5, 7.49], [1.37, 0.64, 7.49], [2.43, 9.01, 7.61], [2.42, 6.4, 7.61], [3.3, 1.21, 7.97], [3.3, 3.93, 7.97], [4.07, 5.76, 8.25], [4.07, 9.65, 8.25], [4.64, 2.57, 8.53], [5.16, 7.7, 8.8], [0.37, 0.75, 9.06], [0.37, 4.38, 9.06], [3.91, 9.51, 10.36], [3.91, 5.9, 10.36], [4.57, 2.57, 10.62], [4.96, 7.7, 10.82], [0.09, 4.53, 11.05], [0.09, 0.61, 11.05], [0.92, 9.05, 11.4], [0.92, 6.36, 11.4], [1.83, 1.22, 11.67], [1.83, 3.91, 11.67], [2.66, 5.75, 11.99], [2.66, 9.66, 11.99], [3.27, 2.57, 12.21], [3.65, 7.7, 12.36], [4.33, 0.76, 12.62], [4.33, 4.38, 12.62], [2.53, 9.52, 14.01], [2.53, 5.89, 14.01], [3.21, 2.57, 14.27], [3.6, 7.7, 14.41], [4.2, 4.52, 14.64], [4.2, 0.62, 14.64], [5.03, 9.05, 14.95], [5.03, 6.36, 14.95], [0.46, 1.22, 15.3], [0.46, 3.91, 15.3], [1.29, 5.75, 15.61], [1.29, 9.66, 15.61], [1.89, 2.57, 15.84], [2.28, 7.7, 15.98], [2.96, 0.76, 16.24], [2.96, 4.38, 16.24], [1.16, 9.52, 17.63], [1.16, 5.89, 17.63], [1.84, 2.57, 17.89], [2.23, 7.7, 18.03], [2.83, 4.52, 18.26], [2.83, 0.62, 18.26], [3.66, 9.05, 18.58], [3.66, 6.36, 18.58], [4.56, 1.22, 18.92], [4.56, 3.91, 18.92], [5.39, 5.75, 19.23], [5.39, 9.66, 19.23], [0.52, 2.57, 19.46], [0.91, 7.7, 19.61], [1.59, 0.76, 19.87], [1.59, 4.38, 19.87], [5.26, 9.52, 21.25], [5.26, 5.89, 21.25], [0.47, 2.57, 21.51], [0.86, 7.7, 21.66], [1.46, 4.52, 21.89], [1.46, 0.62, 21.89], [2.29, 9.05, 22.2], [2.29, 6.36, 22.2], [3.19, 1.22, 22.54], [3.19, 3.91, 22.54], [4.02, 5.75, 22.86], [4.02, 9.66, 22.86], [4.63, 2.57, 23.08], [5.01, 7.7, 23.23], [0.22, 0.76, 23.49], [0.22, 4.38, 23.49], [3.89, 9.52, 24.88], [3.89, 5.89, 24.88], [4.58, 2.57, 25.14], [4.96, 7.7, 25.28], [0.09, 4.52, 25.51], [0.09, 0.62, 25.51], [0.93, 9.06, 25.82], [0.93, 6.35, 25.79], [1.81, 1.23, 26.18], [1.8, 3.91, 26.2], [2.62, 5.74, 26.51], [2.63, 9.66, 26.54], [3.27, 2.55, 26.68], [3.72, 7.72, 26.87], [4.33, 0.78, 27.13], [4.29, 4.36, 27.08], [2.41, 9.4, 28.52], [2.41, 6.05, 28.47], [3.18, 2.52, 28.77], [3.6, 7.7, 28.79], [4.35, 4.53, 29.08], [4.3, 0.61, 29.2], [5.04, 9.11, 29.29], [5.02, 6.33, 29.27], [0.44, 1.37, 30.08], [0.54, 3.85, 29.69], [1.29, 5.73, 30.16], [1.26, 9.55, 30.26], [2.23, 2.59, 30.39], [1.46, 7.67, 30.77], [2.97, 0.47, 30.76], [2.95, 4.56, 30.63], [1.3, 4.38, 49.05], [2.77, 1.81, 49.05], [1.1, 2.57, 49.23], [2.98, 10.27, 49.23], [0.19, 1.93, 47.74], [3.89, 4.5, 47.74], [0.17, 0.03, 47.72], [3.9, 2.6, 47.72], [1.13, 4.5, 46.12], [2.95, 1.93, 46.12], [1.08, 2.52, 46.15], [2.99, 10.23, 46.14], [0.21, 1.93, 44.58], [3.87, 4.5, 44.58], [0.17, 0.02, 44.58], [3.91, 2.6, 44.58], [1.12, 4.49, 43.02], [2.96, 1.94, 43.02], [1.09, 2.52, 43.02], [2.98, 10.24, 43.02], [0.21, 1.93, 41.45], [3.87, 4.5, 41.45], [0.18, 0.02, 41.45], [3.91, 2.6, 41.45], [1.12, 4.49, 39.89], [2.96, 1.94, 39.89], [1.09, 2.52, 39.89], [2.98, 10.24, 39.89], [0.21, 1.93, 38.32], [3.87, 4.5, 38.32], [0.18, 0.02, 38.32], [3.91, 2.6, 38.32], [1.13, 4.49, 36.75], [2.95, 1.93, 36.75], [1.09, 2.52, 36.72], [2.99, 10.24, 36.77], [0.18, 1.95, 35.15], [3.87, 4.5, 35.21], [0.17, 0.05, 35.22], [3.87, 2.6, 35.17], [1.15, 4.54, 33.56], [2.89, 1.92, 33.61], [1.01, 2.52, 33.44], [2.99, 10.26, 33.7], [5.42, 1.7, 32.02], [4.0, 4.53, 32.18], [0.22, 10.12, 32.14], [3.8, 2.63, 32.06], [1.3, 9.51, 49.05], [2.77, 6.95, 49.05], [1.1, 7.7, 49.23], [2.98, 5.13, 49.23], [0.19, 7.07, 47.74], [3.89, 9.64, 47.74], [0.17, 5.17, 47.72], [3.9, 7.74, 47.72], [1.13, 9.63, 46.12], [2.95, 7.07, 46.12], [1.08, 7.66, 46.15], [2.99, 5.09, 46.14], [0.21, 7.06, 44.58], [3.87, 9.64, 44.58], [0.17, 5.16, 44.58], [3.91, 7.73, 44.58], [1.12, 9.63, 43.02], [2.96, 7.07, 43.02], [1.09, 7.66, 43.02], [2.98, 5.1, 43.02], [0.21, 7.06, 41.45], [3.87, 9.64, 41.45], [0.18, 5.16, 41.45], [3.91, 7.74, 41.45], [1.12, 9.63, 39.89], [2.96, 7.07, 39.89], [1.09, 7.66, 39.89], [2.98, 5.1, 39.89], [0.21, 7.06, 38.32], [3.87, 9.64, 38.32], [0.18, 5.16, 38.32], [3.91, 7.74, 38.32], [1.13, 9.64, 36.77], [2.96, 7.07, 36.76], [1.11, 7.66, 36.79], [2.99, 5.09, 36.77], [0.22, 7.05, 35.25], [3.89, 9.62, 35.23], [0.19, 5.13, 35.18], [3.94, 7.72, 35.23], [1.16, 9.61, 33.72], [3.0, 7.09, 33.6], [1.16, 7.68, 33.77], [3.01, 5.11, 33.65], [0.19, 7.25, 32.24], [3.87, 9.62, 32.15], [0.24, 5.36, 32.06], [3.95, 7.81, 32.15]], "relaxed_positions_A": [[0.02, 9.51, 6.77], [0.02, 5.9, 6.77], [0.72, 2.57, 7.07], [0.86, 7.7, 7.31], [1.36, 4.5, 7.49], [1.37, 0.64, 7.49], [2.43, 9.01, 7.61], [2.42, 6.4, 7.61], [3.3, 1.21, 7.97], [3.3, 3.93, 7.97], [4.07, 5.76, 8.25], [4.07, 9.65, 8.25], [4.64, 2.57, 8.53], [5.16, 7.7, 8.8], [0.37, 0.75, 9.06], [0.37, 4.38, 9.06], [3.91, 9.51, 10.36], [3.91, 5.9, 10.36], [4.57, 2.57, 10.62], [4.96, 7.7, 10.82], [0.09, 4.53, 11.05], [0.09, 0.61, 11.05], [0.92, 9.05, 11.4], [0.92, 6.36, 11.4], [1.83, 1.22, 11.67], [1.83, 3.91, 11.67], [2.66, 5.75, 11.99], [2.66, 9.66, 11.99], [3.27, 2.57, 12.21], [3.65, 7.7, 12.36], [4.33, 0.76, 12.62], [4.33, 4.38, 12.62], [2.53, 9.52, 14.01], [2.53, 5.89, 14.01], [3.21, 2.57, 14.27], [3.6, 7.7, 14.41], [4.2, 4.52, 14.64], [4.2, 0.62, 14.64], [5.03, 9.05, 14.95], [5.03, 6.36, 14.95], [0.46, 1.22, 15.3], [0.46, 3.91, 15.3], [1.29, 5.75, 15.61], [1.29, 9.66, 15.61], [1.89, 2.57, 15.84], [2.28, 7.7, 15.98], [2.96, 0.76, 16.24], [2.96, 4.38, 16.24], [1.16, 9.52, 17.63], [1.16, 5.89, 17.63], [1.84, 2.57, 17.89], [2.23, 7.7, 18.03], [2.83, 4.52, 18.26], [2.83, 0.62, 18.26], [3.66, 9.05, 18.58], [3.66, 6.36, 18.58], [4.56, 1.22, 18.92], [4.56, 3.91, 18.92], [5.39, 5.75, 19.23], [5.39, 9.66, 19.23], [0.52, 2.57, 19.46], [0.91, 7.7, 19.61], [1.59, 0.76, 19.87], [1.59, 4.38, 19.87], [5.26, 9.52, 21.25], [5.26, 5.89, 21.25], [0.47, 2.57, 21.51], [0.86, 7.7, 21.66], [1.46, 4.52, 21.89], [1.46, 0.62, 21.89], [2.29, 9.05, 22.2], [2.29, 6.36, 22.2], [3.19, 1.22, 22.54], [3.19, 3.91, 22.54], [4.02, 5.75, 22.86], [4.02, 9.66, 22.86], [4.63, 2.57, 23.08], [5.01, 7.7, 23.23], [0.22, 0.76, 23.49], [0.22, 4.38, 23.49], [3.89, 9.52, 24.88], [3.89, 5.89, 24.88], [4.58, 2.57, 25.14], [4.96, 7.7, 25.28], [0.09, 4.52, 25.51], [0.09, 0.62, 25.51], [0.93, 9.06, 25.82], [0.93, 6.35, 25.8], [1.81, 1.23, 26.19], [1.8, 3.91, 26.2], [2.63, 5.73, 26.51], [2.63, 9.68, 26.54], [3.27, 2.55, 26.69], [3.7, 7.72, 26.85], [4.33, 0.78, 27.13], [4.3, 4.35, 27.08], [2.47, 9.4, 28.54], [2.46, 6.03, 28.49], [3.19, 2.52, 28.78], [3.62, 7.7, 28.75], [4.33, 4.57, 29.08], [4.31, 0.58, 29.18], [5.1, 9.09, 29.24], [5.07, 6.35, 29.24], [0.43, 1.38, 30.08], [0.52, 3.85, 29.73], [1.27, 5.7, 30.2], [1.25, 9.54, 30.3], [2.25, 2.57, 30.39], [1.4, 7.67, 30.82], [2.99, 0.46, 30.75], [2.96, 4.56, 30.63], [1.3, 4.38, 49.08], [2.77, 1.82, 49.08], [1.09, 2.57, 49.25], [2.97, 10.28, 49.25], [0.18, 1.94, 47.77], [3.89, 4.51, 47.77], [0.17, 0.04, 47.74], [3.9, 2.61, 47.74], [1.12, 4.5, 46.14], [2.95, 1.94, 46.14], [1.08, 2.53, 46.17], [2.99, 10.23, 46.17], [0.2, 1.93, 44.6], [3.87, 4.51, 44.6], [0.17, 0.03, 44.6], [3.9, 2.6, 44.6], [1.12, 4.5, 43.04], [2.95, 1.94, 43.04], [1.09, 2.53, 43.04], [2.98, 10.24, 43.04], [0.21, 1.93, 41.48], [3.87, 4.51, 41.48], [0.17, 0.03, 41.48], [3.91, 2.61, 41.48], [1.12, 4.5, 39.91], [2.95, 1.94, 39.91], [1.09, 2.53, 39.91], [2.98, 10.24, 39.91], [0.21, 1.93, 38.35], [3.87, 4.51, 38.35], [0.17, 0.03, 38.35], [3.91, 2.61, 38.35], [1.12, 4.5, 36.78], [2.95, 1.94, 36.78], [1.08, 2.53, 36.74], [2.98, 10.24, 36.79], [0.17, 1.96, 35.16], [3.87, 4.52, 35.23], [0.17, 0.06, 35.24], [3.87, 2.61, 35.19], [1.15, 4.55, 33.59], [2.89, 1.93, 33.63], [1.0, 2.53, 33.45], [2.98, 10.26, 33.72], [5.4, 1.71, 32.02], [3.99, 4.52, 32.19], [0.22, 10.13, 32.15], [3.78, 2.63, 32.07], [1.3, 9.52, 49.08], [2.77, 6.95, 49.08], [1.09, 7.71, 49.25], [2.97, 5.14, 49.25], [0.18, 7.08, 47.77], [3.89, 9.64, 47.77], [0.17, 5.18, 47.74], [3.9, 7.75, 47.74], [1.12, 9.64, 46.14], [2.95, 7.07, 46.14], [1.08, 7.66, 46.17], [2.99, 5.1, 46.17], [0.2, 7.07, 44.6], [3.87, 9.64, 44.6], [0.17, 5.17, 44.6], [3.9, 7.74, 44.6], [1.12, 9.64, 43.04], [2.95, 7.08, 43.04], [1.09, 7.66, 43.04], [2.98, 5.11, 43.04], [0.21, 7.07, 41.48], [3.87, 9.65, 41.48], [0.17, 5.16, 41.48], [3.91, 7.74, 41.48], [1.12, 9.64, 39.91], [2.95, 7.08, 39.91], [1.09, 7.66, 39.91], [2.98, 5.11, 39.91], [0.21, 7.07, 38.35], [3.87, 9.65, 38.35], [0.17, 5.16, 38.35], [3.91, 7.74, 38.35], [1.12, 9.64, 36.79], [2.96, 7.07, 36.78], [1.11, 7.67, 36.82], [2.98, 5.1, 36.79], [0.22, 7.06, 35.27], [3.88, 9.63, 35.25], [0.19, 5.14, 35.2], [3.93, 7.73, 35.25], [1.15, 9.61, 33.74], [3.0, 7.1, 33.61], [1.16, 7.68, 33.79], [3.01, 5.12, 33.67], [0.18, 7.25, 32.27], [3.87, 9.62, 32.17], [0.23, 5.36, 32.08], [3.94, 7.81, 32.14]], "largest_force_eV_per_A": 0.042}, "run_times": ["structure search with the learned potential PET-MAD and D3 (208 atoms): 635 s on 16 vCPUs (AMD EPYC).", "r²SCAN+rVV10 potentials and edges of a bulk crystal in our DFT code, 2 runs (8 to 16 atoms): 5 to 6 s each on 16 vCPUs (AMD EPYC).", "HSE06 band edges of a bulk crystal in our DFT code, 2 runs (8 to 16 atoms): 7 to 13 s each on 16 vCPUs (AMD EPYC).", "r²SCAN+rVV10 relaxation of a slab in our DFT code, 5 runs (96 to 208 atoms): 54 to 436 s each on 16 vCPUs (AMD EPYC, Intel Xeon).", "r²SCAN+rVV10 single point of a slab in our DFT code, 5 runs (96 to 208 atoms): 22 to 202 s each on 16 vCPUs (AMD EPYC, Intel Xeon)."]}